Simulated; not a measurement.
{"property": "migration barrier, by several methods", "host": "SiGe", "host_structure": "ordered zinc-blende", "defect": "interstitial Hf", "charge": 0, "unpaired_electrons": 2, "definition": "The highest point of the lowest path that was found on which the guest can travel without end in at least one direction, counted from the defect's lowest form (a form is a relaxed local minimum), at a fixed charge and spin. As for diffusion in equilibrium, the path needn't pass through that form, though a guest that starts there has to get out of it first. The guest may take a host atom's site while that atom stays beside it (within 3.3 Å for the lowest form, unless the path has a lower one, and about 4.7 Å on the way, or 0.3 Å more in the larger cell). It leaves out the energy to form the defect, and any trapping at others. That path is r²SCAN's, for travel in all three dimensions. A rough first look in r²SCAN tried the charges +2, +1 and 0. This one was taken as the lowest of those over part of the gap. It needn't be the stable one at a given Fermi level.", "in_every_method": "The structures are r²SCAN's, in fixed supercells on the host's r²SCAN lattice, and the other methods' values are at those. A method shares the doubts of those that it builds on. There is no zero-point, thermal or spin–orbit term, and the two functionals have no added dispersion term. The number of unpaired electrons is held.", "check_against_measurements": "The measured barriers were of guests and vacancies, mostly in silicon, all under 2.1 eV, and none of a halogen. RPA+ and CCSD(T) came no nearer than r²SCAN. The search can miss a lower form or path, which no later method would mend, and a measured barrier can include trapping or be along a harder direction.", "methods": [{"method": "r²SCAN", "program": "dft", "how": "Plane-wave PAW DFT, on the host's r²SCAN lattice, with the supercell fixed and all atoms free. Forms were relaxed from many starts and joined by climbing-image elastic bands, in r²SCAN at 420 eV, in 64 sites with 2×2×2 k-points. The search then went on from its low forms and hops in 216 sites with one mean-value k-point. In all it took 126 relaxations and 62 bands in r²SCAN. r²SCAN's barrier is from single points on the deciding structures, at 520 eV with 2×2×2 k-points. Those runs were made earlier, and aren't among the times below.", "known_error": "It missed 20 measured barriers in covalent semiconductors by 0.11 eV on average (at worst 0.75 too low).", "doubts": ["Some of these results are doubtful; see the notes after them."], "barrier_eV": 1.89, "notes_on_the_results": {"doubts": ["If the spin changes on the way, to 0 unpaired electrons, the barrier in HSE06 could be as low as 1.75 eV. The crossing between the spins wasn't calculated. That was in the earlier runs, in which HSE06 also relaxed the structures."]}}, {"method": "HSE06", "program": "dft", "how": "r²SCAN's value, plus the change from r²SCAN to HSE06 in self-consistent single points, in 64 sites at 520 eV with 2×2×2 k-points.", "known_error": "It missed 20 measured barriers in covalent semiconductors by 0.14 eV on average (at worst 0.76 too low).", "barrier_eV": 1.95}, {"method": "RPA+ on r²SCAN's orbitals", "program": "dft", "how": "r²SCAN's value, plus the change from r²SCAN to exact exchange with random-phase correlation and a local short-range correction, evaluated once on r²SCAN's orbitals. That is for the whole cell of 64 sites at 500 eV, without the cores' correlation, at the one k-point (½, ½, 0).", "known_error": "It missed 19 measured barriers in covalent semiconductors by 0.11 eV on average (at worst 0.78 too low). Another k-point moved its change by up to 0.24 eV in a test with a small gap, and by 0.03 or less in four others.", "doubts": ["Some of these results are doubtful; see the notes after them."], "barrier_eV": 1.98, "each_run_with_its_scf": ["25.0 minutes on 32 vCPUs, with 24 GiB", "23.8 minutes on 32 vCPUs, with 24 GiB"], "notes_on_the_results": {"doubts": ["r²SCAN's gap at that k-point is only 0.33 eV in one structure, and the RPA is unsure at small gaps."]}}, {"method": "RPA+ on HSE06's orbitals", "program": "dft", "how": "HSE06's value, plus the change from HSE06 to exact exchange with random-phase correlation and a local short-range correction, evaluated once on HSE06's orbitals. That is for the whole cell of 64 sites at 500 eV, without the cores' correlation, at the one k-point (½, ½, 0).", "known_error": "It missed 20 measured barriers in covalent semiconductors by 0.11 eV on average (at worst 0.77 too low). Other k-points moved its change by up to 0.05 eV in five hops in Si and Ge.", "doubts": ["Some of these results are doubtful; see the notes after them."], "barrier_eV": 1.96, "each_run_with_its_scf": ["32.3 minutes on 32 vCPUs, with 34 GiB", "31.0 minutes on 32 vCPUs, with 34 GiB"], "notes_on_the_results": {"doubts": ["The program warned of gap_may_close, as given below."]}}, {"method": "CCSD(T) embedded in RPA+", "program": "dft", "how": "The value in RPA+ on HSE06's orbitals, plus the change when coupled cluster with singles, doubles and perturbative triples replaces it for a region around the defect, in the same cell and at the same k-point. It keeps about 8 to 11 virtual natural orbitals for each occupied one, with an MP2 correction for more. The rest of the crystal stays in RPA+.", "known_error": "It missed 20 measured barriers in covalent semiconductors by 0.11 eV on average (at worst 0.73 too low). A larger region or more virtual orbitals moved it by up to 0.03 eV in five simple closed-shell hops.", "why_null": "It wasn't run, since a region of whole shells, with all the nearest neighbours of the atoms that change, would have over about 33 occupied orbitals, the limit that was set for these machines' memory.", "barrier_eV": null}], "warnings_in_those_runs": {"gap_may_close": "In an SCF for embedding: The band gap may be spurious or overestimated because this calculation uses exact exchange with too few k-points."}, "structures": {"about": "r²SCAN's places in the smaller cell, in Å, of the atoms near the change, at the minimum and then at the saddle, where like atoms are paired by nearness. The saddle needn't lie beside the minimum, so the arrows needn't show a single hop, and an atom's periodic image may be nearer to the guest than the place that is shown.", "unit_cell_ang": [[5.545, 0.0, 0.0], [0.0, 5.545, 0.0], [0.0, 0.0, 5.545]], "supercell_ang": [[0.0, 0.0, 11.09], [11.09, 0.0, 0.0], [0.0, 11.09, 0.0]], "atoms": ["Hf 0.00 0.00 0.00 → 0.68 -0.68 0.70", "Si 1.44 -1.44 -1.43 → 1.32 -1.60 -1.57", "Si -1.45 -1.50 1.45 → -1.59 -1.61 1.32", "Si 1.49 1.45 1.45 → 1.53 1.66 1.52", "Si -1.45 1.46 -1.49 → -1.29 1.29 -1.28", "Ge -0.01 0.01 2.84 → 0.04 0.24 3.00", "Ge 2.89 0.03 0.02 → 2.99 0.24 0.05", "Ge -0.02 -2.89 0.02 → -0.16 -3.06 -0.15", "Ge -2.84 0.01 0.00 → -2.81 -0.04 0.01", "Ge -0.01 2.84 0.00 → 0.03 2.81 0.04", "Ge -0.02 0.02 -2.88 → 0.00 -0.04 -2.80"]}, "run_times": ["r²SCAN single point, in the DFT code, 2 runs (65 atoms): 45 s each on 16 vCPUs (AMD EPYC).", "HSE06 single point, in the DFT code, 2 runs (65 atoms): 478 to 484 s each on 16 vCPUs (AMD EPYC).", "RPA+ single point on r²SCAN's orbitals, in the DFT code, 2 runs (65 atoms): 1,432 to 1,501 s each on 32 vCPUs (AMD EPYC).", "RPA+ single point on HSE06's orbitals, in the DFT code, 2 runs (65 atoms): 1,863 to 1,940 s each on 32 vCPUs (AMD EPYC)."]}